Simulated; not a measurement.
{"series": "W in place of Co at the dislocations of Co", "what_changes": "the dislocation", "about": "These values are gathered from the members' own records, and the series may have further members that aren't given here. A pair of members is compared in the methods that have both. The methods disagree on it if two put it in opposite orders, each by more than any stated margin, and it's otherwise too close to tell if one is within that margin. Signs are counted likewise. A percentage is null where the mean size is within the margin. Agreement between methods doesn't show that they're right.", "quantities": [{"quantity": "the binding energy at the best place found, in eV (positive for attraction)", "methods_and_checks": ["Plane-wave PAW DFT, on periodic arrays of dislocations 1 to 4 nm apart. PBEsol relaxed the structures, or RPBE those of Fe, Co and Ni, and the other methods are single points. This kind of calculation narrowly missed its check against measurements. r²SCAN gave 9 of 13 bindings within a factor of 1.5 (median error 18%), while H in Al, N in Fe, O in Ta and Ag in Al were 36 to 70% too weak. Differences between like cases had 13 of 16 signs right, but a median error of 53%, where 50% was allowed. That covers only the hosts Al, Fe, Ni, Cu, Ag, Ta and W."], "members": [{"member": "basal ⟨a⟩ edge dislocation", "note": "Its record lists doubts.", "RPBE": 0.13}, {"member": "prismatic ⟨a⟩ edge dislocation", "note": "Its record lists doubts."}]}]}